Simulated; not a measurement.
{"series": "On fluorinated α-Al₂O₃(0001), with 10.2 F per nm², one Al atom takes one PEt₃ after another", "what_changes": "their number", "about": "These values are gathered from the members' own records, and the series may have further members that aren't given here. A pair of members is compared in the methods that have both. The methods disagree on it if two put it in opposite orders, each by more than any stated margin, and it's otherwise too close to tell if one is within that margin. Signs are counted likewise. A percentage is null where the mean size is within the margin. Agreement between methods doesn't show that they're right.", "quantities": [{"quantity": "the energy of the whole removal from this site, in eV", "methods_and_checks": ["A model of a step in thermal atomic layer etching. Materials and reagents are varied systematically, so this pair needn't be a known or workable etch. Each value is the energy of its equation's right side less the left, so a large positive one is a very unfavourable step. What isn't in square brackets is a gas. Each gas is the one written molecule, though some would condense or form dimers, as those of Al and Ga do strongly. Plane-wave PAW DFT, with no zero-point terms. Learned potentials proposed the structures, r²SCAN+rVV10 converged them, and any other method is a single point on those. RPBE has no dispersion term, so can put a state that dispersion binds, as it does a large adsorbed molecule, far too high. This sort of step hasn't been checked against measurements on surfaces. With two or more ligands on the atom, one search alone can miss a far lower form. "], "members": [{"member": "1", "note": "[surface] + PEt₃ → [vacancy] + AlF₃(PEt₃). It starts from a rebuilt surface, 0.97 eV below the prepared one in r²SCAN+rVV10, in which the Al atom has moved 5.5 Å and has 3 F and 3 O as neighbours. Its own record lists a doubt.", "r²SCAN+rVV10": 2.66, "HSE06-D3(BJ)": 2.51, "rev-vdW-DF2": 2.28, "RPBE": 1.51, "ωB97M-V": 2.65}, {"member": "2", "note": "[surface] + 2 PEt₃ → [vacancy] + AlF₃(PEt₃)₂. It starts from a rebuilt surface, 0.97 eV below the prepared one in r²SCAN+rVV10, in which the Al atom has moved 5.5 Å and has 3 F and 3 O as neighbours. Its own record lists a doubt.", "r²SCAN+rVV10": 1.98, "HSE06-D3(BJ)": 1.86, "rev-vdW-DF2": 1.71, "RPBE": 1.32, "ωB97M-V": 2.03}], "agreement": {"margin": 0.03, "all methods but RPBE": {"on_each_member's_sign": {"agree": 2, "disagree": 0}, "on_each_pair's_order": {"agree": 1, "disagree": 0}}, "all methods": {"on_each_member's_sign": {"agree": 2, "disagree": 0}, "on_each_pair's_order": {"agree": 1, "disagree": 0}}, "HSE06-D3(BJ) against r²SCAN+rVV10": {"on_each_member's_sign": {"agree": 2, "disagree": 0}, "on_each_pair's_order": {"agree": 1, "disagree": 0}, "mean_difference": -0.135, "mean_absolute_difference_as_percent_of_the_mean_size": 5.8, "mean_absolute_difference_in_changes_between_members_as_percent_of_their_mean_size": 4.4}, "rev-vdW-DF2 against r²SCAN+rVV10": {"on_each_member's_sign": {"agree": 2, "disagree": 0}, "on_each_pair's_order": {"agree": 1, "disagree": 0}, "mean_difference": -0.325, "mean_absolute_difference_as_percent_of_the_mean_size": 14.0, "mean_absolute_difference_in_changes_between_members_as_percent_of_their_mean_size": 16.2}, "ωB97M-V against r²SCAN+rVV10": {"on_each_member's_sign": {"agree": 2, "disagree": 0}, "on_each_pair's_order": {"agree": 1, "disagree": 0}, "mean_difference": 0.02, "mean_absolute_difference_as_percent_of_the_mean_size": 1.3, "mean_absolute_difference_in_changes_between_members_as_percent_of_their_mean_size": 8.8}, "RPBE against r²SCAN+rVV10": {"on_each_member's_sign": {"agree": 2, "disagree": 0}, "on_each_pair's_order": {"agree": 1, "disagree": 0}, "mean_difference": -0.905, "mean_absolute_difference_as_percent_of_the_mean_size": 39.0, "mean_absolute_difference_in_changes_between_members_as_percent_of_their_mean_size": 72.1}}}]}